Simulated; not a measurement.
{"material": "Fm-3m TiC(100) on P-3m1 ZrS₂(0001)", "family": "metals on semiconductors and insulators", "design": {"substrate": "ZrS2", "film": "TiC", "fit": 1}, "method": "One abrupt interface between two stoichiometric slabs in vacuum, at 0 K, with the film strained to the substrate. Indices are on the axes of each space group's standard setting. Each crystal was relaxed beforehand in r²SCAN+rVV10 in VASP. The learned potential PET-MAD ranked its faces and endings, and with D3 chose the arrangement, and but for magnetic metals and some other magnets set the film's thinning and inner displacements and each slab's far face, which DFT holds as they are. r²SCAN+rVV10 in our DFT code (PAW, 480 eV, dipole correction) relaxed up to 6 Å on each side of the interface, and the same atoms of each slab alone, for up to three pairs of endings. The values are those of the pair with the highest work of separation less the cost of its two cuts, which is the potential's less what the bare slabs gain in DFT. Band edges are those of the unstrained bulk crystals in HSE06, plus any spin–orbit shift from r²SCAN in VASP, lined up by the atoms' potentials in each slab's middle, and followed to the interface along any field there.", "check_against_measurements": {"summary": "The barriers were compared with published measurements on 249 pairs, whatever face was measured and with a pair's two barriers related by its measured gap, and were 0.45 eV off for electrons and 0.53 for holes (root mean square), with the largest misses on wide gaps. Their differences between two substrates under one metal beat predicting none, though for electrons only narrowly without the gaps of over 5 eV, but those between two metals on one substrate didn't: they were 0.44 eV off against 0.38, though 70% of those measured at 0.2 eV or more had the right sign. The works were compared with those of 62 pairs, mostly from liquid drops on ceramics or glass and then raised by 28% (the median by which the solid metals' calculated surface energies exceed their liquids' measured surface tensions), and were 0.76 J/m² too high on average, most of all on nitrides, SiC and diamond, and their differences were worse than predicting none (1.04 against 0.54 J/m²). The dipole is unchecked. Where two metals' barriers were calculated to differ by 0.65 eV or more, the measured difference was typically a third of that, so a ranking of metals is the calculation's, and may not hold in real contacts. The 25 electron barriers that were calculated at 0.6 eV or less, with 1.5 eV or more for holes, were 0.5 eV too low on average. About a fifth of the library was added after this comparison: most of its magnets, ordered alloys and semimetals, every crystal of over 24 atoms, and those with Pr, Nd or a noble gas. Eleven electron barriers with those metals, seven of them Cr's, were then 0.77 eV off, or 0.43 without Cr on BN, which was 2.2 eV too low. Three more were stopped unfinished.", "properties": {"electron barrier": {"bar": "missed, with an error in a change of substrate of 0.63 eV, against a bar of 0.40 and 1.31 for predicting no change", "least_change_taken_as_resolved": "0.65 eV"}, "hole barrier": {"bar": "missed, with an error in a change of substrate of 0.80 eV, against a bar of 0.40 and 1.71 for predicting no change", "least_change_taken_as_resolved": "0.8 eV"}}, "failed": {"a barrier's change between two metals on one substrate": "an error of 0.44 eV, against a bar of 0.40 and 0.38 for predicting no change", "work of separation": "an error in a change of 1.04 J/m², against a bar of 0.45 and 0.54 for predicting no change"}}, "warnings": ["Nothing tests how far the two crystals would react in time, or whether this interface could be grown. Other faces, endings or oxygen contents can give very different values."], "caution": "Some of these results are doubtful; see the notes after them.", "substrate": {"formula": "ZrS2", "space_group": "P-3m1", "lattice_lengths_A": [3.678, 3.678, 5.856], "face": "(0001)", "cells_in_the_ending": 1, "outer_planes_before_relaxing": "S, Zr at 1.4 Å, S at 2.9 Å", "on_the_relaxed_bare_face": "each element's outermost atom lies at a depth of 0.0 Å for S and 1.4 Å for Zr", "hse06_gap_eV": 1.67, "r2scan_rvv10_gap_without_spin_orbit_coupling_eV": 1.17, "spin_orbit_coupling_included": true, "bare_ionisation_energy_eV": 6.84, "bare_electron_affinity_eV": 5.17}, "film": {"formula": "TiC", "space_group": "Fm-3m", "lattice_lengths_A": [4.326, 4.326, 4.326], "face": "(100)", "cells_in_the_ending": 1, "outer_planes_before_relaxing": "TiC, TiC at 2.2 Å", "on_the_relaxed_bare_face": "each element's outermost atom lies at a depth of 0.0 Å for C and 0.1 Å for Ti", "note": "The lattice lengths are the unstrained crystal's, and the bare levels the strained film's.", "bare_work_function_eV": 4.66}, "fit": "6 cells of TiC(100) on 5 of ZrS₂(0001), with [01-1] along [1-100], in 58.6 Å² and 132 atoms; the film is strained by +4.1% and +0.2% in the plane and −0.8% along its normal", "values": {"electron_barrier_eV": 0.23, "hole_barrier_eV": 1.44, "work_of_separation_J_per_m2": 0.6, "shortest_distance_across_A": 2.75, "interface_dipole_eV": -0.74}, "standard_errors": {"electron_barrier_eV": 0.2, "hole_barrier_eV": 0.2, "interface_dipole_eV": 0.2}, "definitions": {"electron_barrier_eV": "The substrate's conduction edge less the Fermi level.", "hole_barrier_eV": "The Fermi level less the substrate's valence edge.", "work_of_separation_J_per_m2": "The energy to part the interface into two relaxed slabs, with the film still strained.", "shortest_distance_across_A": "The shortest distance between an atom of the substrate and one of the film.", "interface_dipole_eV": "How far joining raises the film's levels against the substrate's, from where a common vacuum level puts them.", "standard_errors": "Rough allowances for tied endings, a field in a slab, charge in r²SCAN's bands or a semimetal's gap on the k-mesh. They aren't statistical, and leave out the method's own error."}, "search": ["the learned potential PET-MAD, with D3's dispersion, relaxed 32 placings, and has a work of separation of 0.83 J/m² for this one", "ZrS₂ ends, before relaxing and in one cell of its face, in S, Zr at 1.4 Å, S at 2.9 Å", "TiC ends, before relaxing and in one cell of its face, in TiC, TiC at 2.2 Å"], "other_endings": [], "bonding": "shortest distance across 2.75 Å (Ti–S, the film's atom first); contacts within 1.17 times their covalent radii and 0.7 Å of both atoms' shortest: Ti–S 6.8 per nm² at 2.75–2.91 Å", "structure": {"cell_A": [[0.0, 6.37, 0.0], [-9.195, -3.185, 0.0], [0.0, 0.0, 48.0]], "symbols": "S Zr S S Zr S S Zr S S Zr S S Zr S S Zr S S Zr S S Zr S S Zr S S Zr S S Zr S S Zr S S Zr S S Zr S S Zr S S Zr S S Zr S S Zr S S Zr S S Zr S Ti C Ti C Ti C Ti C Ti C Ti C Ti C Ti C Ti C Ti C Ti C Ti C Ti C Ti C Ti C Ti C Ti C Ti C Ti C Ti C Ti C Ti C Ti C Ti C Ti C Ti C Ti C Ti C Ti C Ti C Ti C Ti C Ti C Ti C Ti C Ti C", "substrate_atoms": 60, "positions_from_the_learned_potential_A": [[-5.52, 1.05, 7.12], [-7.36, -0.01, 8.56], [-7.36, 2.12, 10.0], [-5.52, 1.06, 12.92], [-7.36, -0.0, 14.36], [-7.36, 2.12, 15.8], [-5.52, 1.06, 18.77], [-7.36, -0.0, 20.22], [-7.36, 2.12, 21.66], [-5.5, 1.07, 24.54], [-7.35, 0.01, 25.95], [-7.31, 2.13, 27.45], [-1.84, 1.05, 7.12], [-3.68, -0.01, 8.56], [-3.68, 2.12, 10.0], [-1.84, 1.06, 12.92], [-3.68, -0.0, 14.36], [-3.68, 2.12, 15.8], [-1.84, 1.06, 18.77], [-3.68, -0.0, 20.22], [-3.68, 2.12, 21.66], [-1.84, 1.06, 24.54], [-3.67, 0.01, 25.97], [-3.64, 2.14, 27.45], [-3.68, 4.24, 7.12], [-5.52, 3.17, 8.56], [-5.52, -1.07, 10.0], [-3.68, 4.25, 12.92], [-5.52, 3.19, 14.36], [-5.52, -1.06, 15.8], [-3.68, 4.25, 18.77], [-5.52, 3.19, 20.22], [-5.52, -1.06, 21.66], [-3.69, 4.27, 24.54], [-5.52, 3.2, 25.95], [-5.56, -1.05, 27.45], [-7.36, -2.13, 7.12], [-0.0, 6.36, 8.56], [-0.0, 2.12, 10.0], [-7.36, -2.12, 12.92], [0.0, 0.0, 14.36], [0.0, 2.12, 15.8], [-7.36, -2.12, 18.77], [0.0, 0.0, 20.22], [0.0, 2.12, 21.66], [-7.37, -2.12, 24.55], [-0.01, 0.01, 25.98], [-0.03, 2.14, 27.45], [-0.0, 4.24, 7.12], [-1.84, 3.17, 8.56], [-1.84, 5.3, 10.0], [0.0, 4.25, 12.92], [-1.84, 3.19, 14.36], [-1.84, 5.31, 15.8], [0.0, 4.25, 18.77], [-1.84, 3.19, 20.22], [-1.84, 5.31, 21.66], [-9.18, 1.09, 24.54], [-1.84, 3.2, 25.92], [-1.84, 5.31, 27.44], [-1.81, 0.55, 40.78], [-0.27, 5.33, 40.88], [-0.27, 5.33, 38.72], [-1.81, 0.55, 38.73], [-1.8, 0.55, 36.59], [-0.27, 5.33, 36.59], [-0.27, 5.33, 34.45], [-1.8, 0.55, 34.45], [-1.81, 0.56, 32.31], [-0.27, 5.33, 32.29], [-0.28, 5.33, 30.24], [-1.81, 0.56, 30.2], [-1.81, 3.73, 40.78], [-0.27, 2.14, 40.88], [-0.27, 2.14, 38.72], [-1.81, 3.73, 38.73], [-1.8, 3.74, 36.59], [-0.27, 2.14, 36.59], [-0.27, 2.14, 34.45], [-1.81, 3.74, 34.45], [-1.81, 3.72, 32.31], [-0.27, 2.14, 32.3], [-0.27, 2.15, 30.19], [-1.81, 3.72, 30.2], [-4.87, 0.55, 40.78], [-3.34, -1.04, 40.88], [-3.34, -1.04, 38.72], [-4.87, 0.55, 38.73], [-4.87, 0.55, 36.59], [-3.34, -1.04, 36.59], [-3.34, -1.04, 34.45], [-4.87, 0.55, 34.45], [-4.87, 0.56, 32.31], [-3.34, -1.04, 32.3], [-3.33, -1.04, 30.24], [-4.88, 0.56, 30.2], [-4.87, 3.73, 40.78], [-3.34, 2.14, 40.88], [-3.34, 2.14, 38.72], [-4.87, 3.73, 38.73], [-4.87, 3.74, 36.59], [-3.34, 2.14, 36.59], [-3.34, 2.14, 34.45], [-4.87, 3.73, 34.45], [-4.87, 3.73, 32.31], [-3.34, 2.14, 32.3], [-3.34, 2.15, 30.2], [-4.87, 3.73, 30.2], [-7.93, 0.55, 40.78], [-6.4, -1.04, 40.88], [-6.4, -1.04, 38.72], [-7.94, 0.55, 38.73], [-7.93, 0.55, 36.59], [-6.4, -1.04, 36.59], [-6.4, -1.04, 34.44], [-7.93, 0.55, 34.45], [-7.94, 0.54, 32.31], [-6.4, -1.04, 32.3], [-6.39, -1.05, 30.21], [-7.94, 0.54, 30.2], [-7.93, -2.64, 40.78], [-6.4, 2.14, 40.88], [-6.4, 2.14, 38.72], [-7.94, -2.64, 38.73], [-7.93, -2.63, 36.59], [-6.4, 2.14, 36.59], [-6.4, 2.14, 34.44], [-7.94, -2.64, 34.45], [-7.94, -2.63, 32.31], [-6.41, 2.14, 32.29], [-6.42, 2.14, 30.21], [-7.93, -2.62, 30.2]], "relaxed_positions_A": [[-5.52, 1.05, 7.12], [-7.36, -0.01, 8.56], [-7.36, 2.12, 10.0], [-5.52, 1.06, 12.92], [-7.36, 0.0, 14.36], [-7.36, 2.12, 15.8], [-5.52, 1.06, 18.77], [-7.36, 0.0, 20.22], [-7.36, 2.12, 21.66], [-5.5, 1.06, 24.57], [-7.35, 0.01, 25.99], [-7.32, 2.12, 27.47], [-1.84, 1.05, 7.12], [-3.68, -0.01, 8.56], [-3.68, 2.12, 10.0], [-1.84, 1.06, 12.92], [-3.68, 0.0, 14.36], [-3.68, 2.12, 15.8], [-1.84, 1.06, 18.77], [-3.68, 0.0, 20.22], [-3.68, 2.12, 21.66], [-1.84, 1.05, 24.57], [-3.67, 0.01, 26.02], [-3.65, 2.13, 27.48], [-3.68, 4.24, 7.12], [-5.52, 3.17, 8.56], [-5.52, -1.07, 10.0], [-3.68, 4.25, 12.92], [-5.52, 3.19, 14.36], [-5.52, -1.06, 15.8], [-3.68, 4.25, 18.77], [-5.52, 3.19, 20.22], [-5.52, -1.06, 21.66], [-3.69, 4.25, 24.57], [-5.52, 3.19, 25.99], [-5.55, -1.06, 27.47], [-7.36, -2.13, 7.12], [-0.0, 6.36, 8.56], [-0.0, 2.12, 10.0], [-7.36, -2.12, 12.92], [0.0, 0.0, 14.36], [0.0, 2.12, 15.8], [-7.36, -2.12, 18.77], [0.0, 0.0, 20.22], [0.0, 2.12, 21.66], [-7.37, -2.13, 24.57], [-0.01, 0.01, 26.02], [-0.02, 2.13, 27.48], [-0.0, 4.24, 7.12], [-1.84, 3.17, 8.56], [-1.84, 5.3, 10.0], [0.0, 4.25, 12.92], [-1.84, 3.19, 14.36], [-1.84, 5.31, 15.8], [0.0, 4.25, 18.77], [-1.84, 3.19, 20.22], [-1.84, 5.31, 21.66], [-9.18, 1.07, 24.57], [-1.84, 3.2, 25.96], [-1.84, 5.31, 27.46], [-1.81, 0.55, 40.8], [-0.27, 5.33, 40.9], [-0.27, 5.33, 38.74], [-1.81, 0.55, 38.75], [-1.81, 0.56, 36.61], [-0.27, 5.33, 36.61], [-0.27, 5.33, 34.47], [-1.81, 0.55, 34.46], [-1.81, 0.57, 32.34], [-0.27, 5.33, 32.32], [-0.28, 5.33, 30.27], [-1.81, 0.56, 30.2], [-1.81, 3.74, 40.8], [-0.27, 2.15, 40.9], [-0.27, 2.15, 38.74], [-1.81, 3.74, 38.75], [-1.81, 3.74, 36.61], [-0.27, 2.15, 36.61], [-0.27, 2.15, 34.47], [-1.81, 3.74, 34.46], [-1.81, 3.73, 32.34], [-0.27, 2.15, 32.32], [-0.26, 2.15, 30.22], [-1.81, 3.74, 30.2], [-4.87, 0.55, 40.8], [-3.34, -1.04, 40.9], [-3.34, -1.04, 38.74], [-4.87, 0.55, 38.75], [-4.87, 0.56, 36.61], [-3.34, -1.04, 36.61], [-3.34, -1.04, 34.47], [-4.87, 0.55, 34.46], [-4.87, 0.56, 32.34], [-3.34, -1.04, 32.32], [-3.32, -1.04, 30.26], [-4.87, 0.56, 30.2], [-4.87, 3.74, 40.8], [-3.34, 2.15, 40.9], [-3.34, 2.15, 38.74], [-4.87, 3.74, 38.75], [-4.87, 3.74, 36.61], [-3.34, 2.15, 36.61], [-3.34, 2.15, 34.47], [-4.87, 3.74, 34.46], [-4.87, 3.73, 32.34], [-3.34, 2.15, 32.32], [-3.35, 2.15, 30.22], [-4.87, 3.74, 30.2], [-7.94, 0.55, 40.8], [-6.4, -1.04, 40.9], [-6.4, -1.04, 38.74], [-7.94, 0.55, 38.75], [-7.94, 0.56, 36.61], [-6.4, -1.04, 36.61], [-6.4, -1.04, 34.47], [-7.94, 0.55, 34.46], [-7.93, 0.55, 32.34], [-6.4, -1.04, 32.32], [-6.38, -1.04, 30.24], [-7.94, 0.55, 30.2], [-7.94, -2.63, 40.8], [-6.4, 2.15, 40.9], [-6.4, 2.15, 38.74], [-7.94, -2.63, 38.75], [-7.94, -2.63, 36.61], [-6.4, 2.15, 36.61], [-6.41, 2.15, 34.47], [-7.94, -2.63, 34.46], [-7.93, -2.62, 32.34], [-6.4, 2.15, 32.32], [-6.43, 2.15, 30.24], [-7.93, -2.63, 30.2]], "largest_force_eV_per_A": 0.017}, "notes_on_the_results": {"known_limit": "Against measurements of liquid metals on crystals with a gap, this method's works of separation did worse than predicting no change. They are those of ideal, clean faces, and can be many times the measured ones, above all on diamond, SiC and nitrides. ", "warnings": ["The Fermi level has reached r²SCAN's own conduction band, whose carriers hold it back, so the barriers are less sure. The edges are read just behind the relaxed atoms."]}, "run_times": ["structure search with the learned potential PET-MAD and D3 (132 atoms): 138 s on 16 vCPUs (AMD EPYC).", "r²SCAN+rVV10 potentials and edges of a bulk crystal in our DFT code (3 atoms): 11 s on 16 vCPUs (Intel Xeon).", "HSE06 band edges of a bulk crystal in our DFT code (3 atoms): 8 s on 16 vCPUs (AMD EPYC).", "r²SCAN+rVV10 relaxation of a slab in our DFT code, 3 runs (60 to 132 atoms): 31 to 736 s each on 16 vCPUs (Intel Xeon).", "r²SCAN+rVV10 single point of a slab in our DFT code, 3 runs (60 to 132 atoms): 28 to 863 s each on 16 vCPUs (Intel Xeon)."]}